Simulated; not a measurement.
{"series": "Adsorption of CF4 on NHx-ended nitrides", "what_changes": "the nitride", "about": "These values are gathered from the members' own records, and the series may have further members that aren't given here. A pair of members is compared in the methods that have both. The methods disagree on it if two put it in opposite orders, each by more than any stated margin, and it's otherwise too close to tell if one is within that margin. Signs are counted likewise. A percentage is null where the mean size is within the margin. Agreement between methods doesn't show that they're right.", "quantities": [{"quantity": "adsorption energy, in eV", "methods_and_checks": ["Plane-wave PAW DFT, with one adsorbate in a periodic slab's cell. A learned potential proposed the poses, r²SCAN+rVV10 relaxed the best, and the other functionals took its lowest structure, which they relaxed again on metals and left as it was elsewhere, so another form may be lower in them. Each value is for the lowest structure found in which the adsorbate stays whole, counted from the clean slab and the free adsorbate, and is negative for binding. A member that reacted in every start, or in effect in its lowest structure, is missing. Reactions weren't searched for and no barrier was calculated, so a member with no remark on a lower product may be only metastable too. Members can also differ in their cell, as each one's coverage shows, and unlike surfaces in their slab's thickness and in how fully they're ended."], "members": [{"member": "AlN(0001), with NH₂ on three in four of the top Al atoms and NH₃ on the rest", "note": "1.0 per nm²; no bond to the surface; its class is unchecked against measurements", "r²SCAN+rVV10": -0.22, "rev-vdW-DF2": -0.15, "RPBE-D3": -0.13, "HSE06-D3": -0.14, "ωB97M-V": -0.21}, {"member": "β-Si₃N₄(0001) with 6.0 NH₂ and 6.0 NH per nm²", "note": "0.7 per nm²; no bond to the surface; its class is unchecked against measurements", "r²SCAN+rVV10": -0.22, "rev-vdW-DF2": -0.14, "RPBE-D3": -0.12, "HSE06-D3": -0.14, "ωB97M-V": -0.2}, {"member": "TiN(111), with a full layer of NH in the places of the next N", "note": "1.1 per nm²; no bond to the surface; its class is unchecked against measurements", "r²SCAN+rVV10": -0.2, "rev-vdW-DF2": -0.15, "vdW-DF2": -0.19}, {"member": "GaN(0001), with NH₂ on three in four of the top Ga atoms and NH₃ on the rest", "note": "1.0 per nm²; no bond to the surface; its class is unchecked against measurements", "r²SCAN+rVV10": -0.22, "rev-vdW-DF2": -0.15, "RPBE-D3": -0.12, "HSE06-D3": -0.14, "ωB97M-V": -0.21}, {"member": "θ-TaN(0001), with a full layer of NH in the places of the next N", "note": "1.1 per nm²; no bond to the surface; its class is unchecked against measurements", "r²SCAN+rVV10": -0.21, "rev-vdW-DF2": -0.15, "vdW-DF2": -0.19}], "agreement": {"margin": 0.05, "all methods": {"on_each_member's_sign": {"agree": 5, "disagree": 0}, "on_each_pair's_order": {"agree": 0, "disagree": 0, "too_close_to_tell": 10}}, "rev-vdW-DF2 against r²SCAN+rVV10": {"on_each_member's_sign": {"agree": 5, "disagree": 0}, "on_each_pair's_order": {"agree": 0, "disagree": 0, "too_close_to_tell": 10}, "mean_difference": 0.066, "mean_absolute_difference_as_percent_of_the_mean_size": 30.8, "mean_absolute_difference_in_changes_between_members_as_percent_of_their_mean_size": null}, "RPBE-D3 against r²SCAN+rVV10": {"on_each_member's_sign": {"agree": 3, "disagree": 0}, "on_each_pair's_order": {"agree": 0, "disagree": 0, "too_close_to_tell": 3}, "mean_difference": 0.0967, "mean_absolute_difference_as_percent_of_the_mean_size": 43.9, "mean_absolute_difference_in_changes_between_members_as_percent_of_their_mean_size": null}, "HSE06-D3 against r²SCAN+rVV10": {"on_each_member's_sign": {"agree": 3, "disagree": 0}, "on_each_pair's_order": {"agree": 0, "disagree": 0, "too_close_to_tell": 3}, "mean_difference": 0.08, "mean_absolute_difference_as_percent_of_the_mean_size": 36.4, "mean_absolute_difference_in_changes_between_members_as_percent_of_their_mean_size": null}, "ωB97M-V against r²SCAN+rVV10": {"on_each_member's_sign": {"agree": 3, "disagree": 0}, "on_each_pair's_order": {"agree": 0, "disagree": 0, "too_close_to_tell": 3}, "mean_difference": 0.0133, "mean_absolute_difference_as_percent_of_the_mean_size": 6.1, "mean_absolute_difference_in_changes_between_members_as_percent_of_their_mean_size": null}, "vdW-DF2 against r²SCAN+rVV10": {"on_each_member's_sign": {"agree": 2, "disagree": 0}, "on_each_pair's_order": {"agree": 0, "disagree": 0, "too_close_to_tell": 1}, "mean_difference": 0.015, "mean_absolute_difference_as_percent_of_the_mean_size": 7.3, "mean_absolute_difference_in_changes_between_members_as_percent_of_their_mean_size": null}}}]}